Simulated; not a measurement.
{"film": "amorphous In–Ga–Zn oxide (In:Ga:Zn = 1:1:2)", "defect": "one F in place of an O", "series": "F atoms in place of O in amorphous In–Ga–Zn oxide (In:Ga:Zn = 1:1:2), from site to site", "method": "Plane-wave PAW DFT in our DFT code, at the one k-point (¼, ¼, ¼) and at the film's own fixed lattice. r²SCAN found the structures, with the middle of a smooth cutoff at 330 eV in the searches and then at 540 eV. HSE06, DD-PBE0 and HISS are single points at those structures, at 510 eV. DD-PBE0 has 1/ε∞ = 0.28 of exact exchange, by the film's calculated ε∞, and HISS is a double range-separated hybrid. An even number of electrons was relaxed without spin, and then tested for a lower magnetic state in r²SCAN, but not in the hybrids. \"HSE06, relaxed\" is no single point, but has each structure converged again in HSE06. At each charge DFT relaxed starting structures about the site. Where a first round of those gave a form of the wanted sort, with an even number of electrons, a learned potential proposed more. The lowest form of that sort was taken, which needn't be the lowest in the cell. Where hops were searched, it then settled, step by step, into any lower minimum that it reaches with its charge kept, either over less than 0.2 eV or, if that minimum is no hop away, by a way no higher than its lowest hop. The film wasn't annealed about it. At +1 it's the ion F⁻ at the chosen O's site, or within 2.5 Å of it. At −1, r²SCAN searched for a form that traps two further electrons on metals, of which one lies within 4.2 Å of that site or of the ion. Where there is none, or the level (+1/−1) lies over the conduction edge, it's a shallow donor as far as this search shows, and any such trap is at most metastable. Its starts had the ion at or beside its site, so that form and level are for an ion that has had no time to diffuse away. Parting into a neutral vacancy and a distant ion is often lower, and is estimated apart, where both were calculated. That adds the vacancy's formation energy to that of the added ion that is its cell's lowest in r²SCAN, with no interaction or barrier. Charge 0 wasn't searched, since all three traps of one electron that we tested gave it to the band in a larger cell. A hop moves the defect by over 1.5 Å, or changes which anions are bonded to each other. It keeps its charge all the way, and in r²SCAN has a barrier back of at least 0.15 eV. Ways on which the charge leaves for a band weren't aimed at, and don't count. A move of under 2.5 Å counts only if the ion both loses a metal and gains one. Changing places with an O was hardly searched. A hop may only cross the void that it's in, and leaving that can take several times as much, so the lowest doesn't show how mobile it is. Its hops were aimed at places between the film's atoms. Most leave its own site vacant, though an O may move in. Those by way of a second vacancy, which may be far lower, weren't searched. A hop's barrier is r²SCAN's highest saddle over the start, with no zero-point energy or correction for images. Where it has several, those within 0.1 eV of that one were tested too, and some lower ones, as where its prefactor is large. Its rate adds the waiting time over any of them that lengthens the wait by a quarter or more in some method. An untested one may still be the slowest. A rate is along that one way, and counts no time in any minimum but the start. A hop's end may fall further. A single hop may be undone, so these aren't the activation energies of diffusion. Climbing-image nudged elastic bands (NEBs) ran towards the likeliest neighbouring minima. A saddle was sought at each hump, and any that converged was relaxed down both sides, until saddles, or NEBs with no hump, joined the two ends, or a few rounds had run. The lowest hops found are given, with each sort of end in turn. Rates are from harmonic transition-state theory with quantum modes and no thermal expansion, times Skodje and Truhlar's tunnelling factor for a parabolic barrier. A prefactor is one saddle's rate divided by exp(−barrier/kT), so it includes the zero-point energy, which the barrier leaves out. Every method's rate has r²SCAN's prefactor, in which any other mode within 15 cm⁻¹ of zero counts as 15. The modes are the whole cell's, at the lower cutoff. Structures and charges are r²SCAN's. A way that was still unjoined after a few rounds of NEBs was dropped, unless those put it under every joined hop, in which case more were run. In, Ga and Zn count as bonded to O, F or N within 2.65, 2.35 and 2.5 Å, and to Cl within 0.35 more. Two anions are bonded within 2.1 Å, or 2.3 with Cl. A metal's count of O leaves out an added O₂. Its bond to O is broken or made if it passes that length by 0.15 Å on both sides.", "film's_making": "The film is modelled by 8 cubic, periodic and stoichiometric cells of 162 atoms, with no surface and no hydrogen of their own. A learned potential cooled each from a melt, at 30 K/ps from 1,900 to 700 K, at no pressure. Most compositions were cooled more slowly, but those like this one then tend to crystallise. r²SCAN relaxed the cells to zero pressure, though a cube keeps a shear stress of about 1 GPa, and aged them: it put a vacancy (neutral, and +2) or a proton at each O, or a hydride beside each metal atom, relaxed, undid that and relaxed again, and kept any form that was over 0.04 eV lower with no O–O or metal–metal bond. A wider search can still find lower ones. A sputtered or ALD film isn't made so, and its structure may differ.", "known_errors": "At 14 sites of seven such defects in two compositions, r²SCAN's search was repeated with about twice the starts and paths. Two, of F and Cl in an O's place, found lower starts and hadn't ended. Of the others' 14 lowest barriers, eight stayed within 0.05 eV, and six fell, by 3 to 23%, so a lower hop is often missed. Converged again in cells four times as large, in r²SCAN at the lower cutoff, 13 barriers moved by 0.06 eV (root mean square; 4% of their mean), and one of them by about 20%. Another, which moves 26 atoms, didn't converge there. At the same structures, 94 r²SCAN barriers, none of them O₂'s, differed in VASP by 0.05 eV (root mean square; 4% of their mean), and the oxide ion's by 9%. Against the RPA at the same structures, 131 barriers of F, Cl, N₂ and the oxide ion differed by 8% in r²SCAN, 4% in HSE06, 5% in DD-PBE0 and 14% in HISS (root mean squares, over their mean of 1.3 eV). These defects' prefactors weren't tested, and nor was the harmonic approximation.", "lab_check": "We know of no measured barrier or rate that is surely this defect's, so these values are unchecked.", "cell": {"atoms": "In18 Ga18 Zn36 O90", "side_Å": 12.91, "film's_density_g/cm³": 5.67}, "site": "cell 7, site 108 (GaZn2), an O that was chosen at random, apart from its cell's others, though its defect then led to a lower form of the cell", "charges": [{"charge": "+1", "start": {"it_is": "a fluoride ion", "its_anions": [{"atom": "F", "its_metals_(and_how_many_O_each_has)": "Ga at 1.90 Å (3 O), Zn at 2.21 Å (3 O), Zn at 2.31 Å (3 O)", "Bader_charge_e": -0.79}]}, "search": "18 relaxations at neighbouring places, 20 NEBs and 19 saddles, some of which may be the same", "hops": [{"hop": "F changes places with an O", "its_move_Å": 2.95, "its_metals": {"kept": "Ga", "lost": "Zn2", "gained": "In"}, "from_its_site_at_the_start_and_the_end_Å": [0.1, 3.0], "an_O_ends_within_1_Å_of_where_it_was": true, "saddles_on_the_way": 3, "film's_change": {"furthest_move": "O by 3.05 Å", "move_over_0.5_Å": "1 O and 1 F", "bonds_broken": "1 In–O and 1 Zn–O", "bonds_made": "2 Zn–O"}, "saddle": {"its_unstable_mode_moves_most": "F", "its_anions": [{"atom": "F", "its_metals_(and_how_many_O_each_has)": "Ga at 1.89 Å (3 O), Zn at 2.16 Å (4 O), Ga at 2.35 Å (4 O)", "Bader_charge_e": -0.81}], "atoms_within_3.5_Å_of_the_moving_F_xyz": "F 0.00 0.00 0.00; Ga -0.46 1.37 -1.22; Zn -0.82 -1.87 0.70; Ga 1.35 -1.24 -1.48; O 1.04 0.63 -2.06; O 1.03 -2.24 0.02; O -1.62 1.97 0.07; Zn 2.20 0.78 1.08; O -1.79 -0.64 1.88; O 0.98 1.00 2.50; Ga -0.70 0.49 2.89; Zn -2.91 0.39 0.70; O -2.14 -2.36 -0.83", "imaginary_wavenumber_cm⁻¹": 116}, "end": {"it_is": "a fluoride ion", "its_anions": [{"atom": "F", "its_metals_(and_how_many_O_each_has)": "Ga at 1.89 Å (3 O), In at 2.25 Å (5 O)", "Bader_charge_e": -0.8}]}, "end_over_the_start_eV": {"r²SCAN": -0.24, "HSE06": -0.26, "DD-PBE0": -0.27, "HISS": -0.35, "HSE06, relaxed": -0.26}, "barrier_eV": {"r²SCAN": 2.41, "HSE06": 2.54, "DD-PBE0": 2.57, "HISS": 2.71, "HSE06, relaxed": 2.54}, "barrier's_range_across_methods": {"eV": 0.3, "percent_of_their_mean": 12}, "zero-point_change_eV": -0.03, "other_saddles_that_slow_it": [{"over_r²SCAN's_highest_eV": {"r²SCAN": -0.04, "HSE06": -0.03, "DD-PBE0": -0.03, "HISS": -0.06}, "imaginary_wavenumber_cm⁻¹": 55, "zero-point_change_eV": 0.0, "prefactor_THz": {"100 °C": 2.6, "250 °C": 2.6, "400 °C": 2.6}}], "rates": {"100 °C": {"prefactor_THz": 20.0, "log10_of_the_rate_per_second": {"r²SCAN": -19.9, "HSE06": -21.7, "DD-PBE0": -22.0, "HISS": -23.7, "HSE06, relaxed": -21.7}, "range_in_decades": 3.9}, "250 °C": {"prefactor_THz": 18.0, "log10_of_the_rate_per_second": {"r²SCAN": -10.6, "HSE06": -11.9, "DD-PBE0": -12.1, "HISS": -13.4, "HSE06, relaxed": -11.9}, "range_in_decades": 2.7}, "400 °C": {"prefactor_THz": 17.0, "log10_of_the_rate_per_second": {"r²SCAN": -5.5, "HSE06": -6.5, "DD-PBE0": -6.7, "HISS": -7.6, "HSE06, relaxed": -6.5}, "range_in_decades": 2.1}}, "notes": ["Its rates count the other saddle given too, while the barrier and the prefactor beside them are those of r²SCAN's highest alone. A height over it is from single points at both saddles, as the search left them, with spin tested only at a narrow gap. Relaxed HSE06 takes HSE06's."]}], "barriers_of_the_other_hops_that_were_found,_in_r²SCAN_at_the_lower_cutoff_eV": [2.56, 2.94, 3.04, 3.26], "notes": ["r²SCAN's search also met a minimum 0.26 eV under the start, with the defect 3.2 Å away and 9 of the atoms moved by over 0.5 Å."]}], "note_on_the_runs": "A run of rough relaxations has up to four, with the time of all and the steps of the longest.", "run_times": ["rough r²SCAN relaxations of a search, in our DFT code, 5 runs (162 atoms): 457 to 1,210 s each on 4 vCPUs (AMD EPYC, Intel Xeon).", "rough r²SCAN bands, with their saddles and descents, in our DFT code, 20 runs (162 atoms): 478 to 5,579 s each on 4 vCPUs (AMD EPYC, Intel Xeon).", "r²SCAN saddle search and single point, in our DFT code (162 atoms): 272 s on 8 vCPUs (AMD EPYC).", "single points in HSE06, DD-PBE0, HISS, with the search for lower states, in our DFT code, 2 runs (162 atoms): 50 to 72 s each on one H100.", "HSE06 saddle search and single point, in our DFT code (162 atoms): 34 s on one H100.", "r²SCAN relaxation and single point, in our DFT code (162 atoms): 506 s on 8 vCPUs (Intel Xeon).", "HSE06 relaxation and single point, in our DFT code (162 atoms): 23 s on one H100.", "the whole cell's rough r²SCAN force constants, by finite differences, in our DFT code, 3 runs (162 atoms): 205 to 256 s each on one H100.", "single points in r²SCAN, HSE06, DD-PBE0, HISS, with the search for lower states, in our DFT code, 2 runs (162 atoms): 61 to 69 s each on one H100."]}